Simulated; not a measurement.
{"property": "wetting of a surface by a metal: the energies of its first pseudomorphic layers", "metal": "Ir", "substrate": "Pd(111)", "series": ["Whole layers on Pd(111), by the metal", "Whole layers of Ir, by the substrate"], "slab": "The slab was cut from the bulk crystal, and its lowest 2 atoms are held. Its cell has 8 atoms.", "method": "Plane-wave PAW DFT, with a dipole correction, a 17×17 k-mesh and 0.15 eV of Gaussian smearing, from which the energies are extrapolated to none. r²SCAN+rVV10 (cutoff 570 eV) chose the structures. PBEsol (420 eV), rev-vdW-DF2 (420 eV) and RPBE (420 eV) relaxed those again wherever they give a value, with no wider search. Each of these has its own lattice constant. In the DFT code each final energy had a search for lower electronic states with collinear spins, which doesn't try every magnetic order. There is no spin–orbit, zero-point or thermal term, and no vibrations were calculated. The free atom is in each method's lowest state, which needn't be the real atom's.", "search": "Each layer has one atom in the face's smallest cell. It was relaxed from each deep hollow of the best stack so far. Each method then relaxed the best again from a shifted start with no symmetry, while the other places may be saddles. The buried layer began as the first, with its atom and the substrate's top one swapped. The face's smallest cell allows nothing with a longer period, such as a slightly denser or looser layer, a dislocation, a ripple, or an alloy or antiferromagnetic order within a layer, any of which could lie lower. The clean face is unreconstructed too, which favours wetting where the real one reconstructs.", "definitions": "A layer's energy is the best stack's with it less the best without it, for each atom, over the unstrained bulk metal. If the first is negative, a whole layer is lower than large islands on this bare surface, so the metal wets it in equilibrium. If it's positive, this pseudomorphic layer alone doesn't wet.", "known_errors": "This method missed our own mark against measurements. In r²SCAN+rVV10 the first layer's sign gave the observed growth in 29 of 35 pairs, and wrongly said 'wets' in 1 and 'does not wet' in 5, while guessing that metals alone are wetted gets 29. Most of the latter misses are cobalt's. Real growth needn't be in equilibrium, and no nitride or carbide was among those pairs. On twelve of their own faces, metals' layers, which should be zero, were within 0.04 eV of it (about 1% of their cohesive energies). The smallest cell can hold a layer that isn't stable. Growing a stack layer by layer can miss a lower one. ", "doubts": ["Some of these results are doubtful; see the notes after them."], "layers'_energies_over_the_bulk_metal_eV": {"layer 1": {"r²SCAN+rVV10": 0.64, "PBEsol": 0.6, "rev-vdW-DF2": 0.61, "RPBE": 0.69}, "layer 2": {"r²SCAN+rVV10": -0.03, "PBEsol": -0.1, "rev-vdW-DF2": -0.08, "RPBE": -0.07}, "layer 3": {"r²SCAN+rVV10": -0.05, "PBEsol": -0.05, "rev-vdW-DF2": -0.05, "RPBE": -0.03}}, "agreement_on_the_sign": {"layer 1": "all 4 methods agree", "layer 2": "too close to tell, as a value is within 0.04 eV of zero", "layer 3": "too close to tell, as a value is within 0.04 eV of zero"}, "first_layer's_change_of_the_surface_energy_J_per_m2": {"r²SCAN+rVV10": 1.57, "PBEsol": 1.47, "rev-vdW-DF2": 1.48, "RPBE": 1.6}, "first_layer's_binding_against_free_atoms_eV": {"r²SCAN+rVV10": 6.94, "PBEsol": 7.78, "rev-vdW-DF2": 7.09, "RPBE": 5.84}, "first_layer_buried_under_the_substrate's_top_layer_over_lying_on_it_eV": {"r²SCAN+rVV10": -0.3, "PBEsol": -0.37, "rev-vdW-DF2": -0.37, "RPBE": -0.39}, "free_atom's_unpaired_electrons": {"r²SCAN+rVV10": 3.0, "PBEsol": 3.0, "rev-vdW-DF2": 3.0, "RPBE": 3.0}, "bulk_metal_cohesive_energy_eV": {"r²SCAN+rVV10": 7.58, "PBEsol": 8.38, "rev-vdW-DF2": 7.71, "RPBE": 6.53}, "in_r²SCAN+rVV10": {"surface_cell_ang": [[2.751, 0.0], [1.375, 2.382]], "bulk_metal": "fcc, with a = 3.834 Å", "principal_strains_of_the_layers_percent": {"against its own fcc (111)": [1.5, 1.5]}, "clean_slab": {"work_function_eV": 5.26}, "with 1 layer": {"neighbours_beneath_from_the_first_layer_up": ["3 Pd at 2.71 Å, and straight above Pd at a depth of 6.72 Å"], "top_layer's_other_places_over_this_one_eV": {"3 Pd at 2.72 Å, and straight above Pd at a depth of 4.48 Å": 0.04}, "bader_charges_from_the_first_layer_up_e": [-0.05], "Hirshfeld_moments_from_the_first_layer_up_muB": [0.99], "top_layer's_d_band_centre_within_-10_to_8_eV_of_the_Fermi_level_eV": -1.92, "work_function_eV": 5.78, "atoms_ang": ["Pd 1.376 0.794 2.000", "Pd 2.751 1.588 4.246", "Pd -0.001 0.000 6.486", "Pd 1.374 0.795 8.734", "Pd 2.749 1.590 10.985", "Pd -0.003 0.002 13.241", "Pd 1.372 0.796 15.502", "Pd 2.747 1.591 17.761", "Ir 4.122 2.385 19.961"]}, "with 2 layers": {"neighbours_beneath_from_the_first_layer_up": ["3 Pd at 2.72 Å, and straight above Pd at a depth of 6.73 Å", "3 Ir at 2.64 Å, and straight above Pd at a depth of 6.58 Å"], "top_layer's_other_places_over_this_one_eV": {"3 Ir at 2.65 Å, and straight above Pd at a depth of 4.34 Å": 0.07}, "bader_charges_from_the_first_layer_up_e": [0.06, -0.05], "Hirshfeld_moments_from_the_first_layer_up_muB": [0.06, 0.06], "top_layer's_d_band_centre_within_-10_to_8_eV_of_the_Fermi_level_eV": -2.36, "work_function_eV": 5.63, "atoms_ang": ["Pd 1.376 0.794 2.000", "Pd 2.751 1.588 4.246", "Pd 0.000 0.000 6.486", "Pd 1.376 0.793 8.735", "Pd 2.751 1.587 10.985", "Pd 0.000 -0.001 13.238", "Pd 1.376 0.793 15.497", "Pd 2.751 1.587 17.755", "Ir 4.127 2.381 19.967", "Ir 5.502 3.176 22.080"]}, "with 3 layers": {"neighbours_beneath_from_the_first_layer_up": ["3 Pd at 2.74 Å, and straight above Pd at a depth of 6.75 Å", "3 Ir at 2.66 Å, and straight above Pd at a depth of 6.63 Å", "3 Ir at 2.67 Å, and straight above Pd at a depth of 6.52 Å"], "top_layer's_other_places_over_this_one_eV": {"3 Ir at 2.68 Å, and straight above Ir at a depth of 4.31 Å": 0.16}, "bader_charges_from_the_first_layer_up_e": [-0.01, 0.11, -0.08], "Hirshfeld_moments_from_the_first_layer_up_muB": [0.0, -0.02, -0.04], "top_layer's_d_band_centre_within_-10_to_8_eV_of_the_Fermi_level_eV": -2.24, "work_function_eV": 5.52, "atoms_ang": ["Pd 1.376 0.794 2.000", "Pd 2.751 1.588 4.246", "Pd 0.000 0.000 6.486", "Pd 1.375 0.794 8.735", "Pd 2.750 1.589 10.984", "Pd -0.001 0.001 13.237", "Pd 1.374 0.795 15.499", "Pd 2.750 1.589 17.756", "Ir 4.125 2.383 19.988", "Ir 5.500 3.177 22.127", "Ir 6.876 3.971 24.278"]}, "with the buried layer": {"top_atoms_ang": ["Pd 0.002 -0.001 13.248", "Pd 1.378 0.793 15.503", "Ir 2.753 1.587 17.681", "Pd 4.129 2.381 19.884"]}}, "notes_on_the_results": {"doubts": ["The program questioned the state or energy of the stack of 2 in r²SCAN+rVV10 (unconfirmed_state), the stack of 2 in RPBE (unconfirmed_state) and the stack of 3 in r²SCAN+rVV10 (unconfirmed_state).", "The clean slab is magnetic in r²SCAN+rVV10 and RPBE, which may be an artefact, and the energies there include whatever of that magnetism the metal quenches."]}, "run_times": ["r²SCAN+rVV10 relaxation of a bulk metal in the DFT code, 2 runs (1 atoms): 9 to 12 s each on 8 vCPUs (AMD EPYC).", "r²SCAN+rVV10 relaxation of a clean slab (8 atoms): 162 s on 16 vCPUs (AMD EPYC).", "r²SCAN+rVV10 relaxation of whole layers, with the search for lower states, in the DFT code, 8 runs (9 to 11 atoms): 458 to 790 s each on 8 vCPUs (AMD EPYC).", "r²SCAN+rVV10 relaxation of whole layers from a shifted start, with no symmetry, in the DFT code, 4 runs (9 to 11 atoms): 82 to 170 s each on 8 vCPUs (AMD EPYC).", "PBEsol relaxation of a bulk metal in the DFT code, 2 runs (1 atoms): 7 to 8 s each on 8 vCPUs (AMD EPYC).", "PBEsol relaxation of a clean slab (8 atoms): 14 s on 16 vCPUs (AMD EPYC).", "PBEsol relaxation of whole layers, with the search for lower states, in the DFT code, 4 runs (9 to 11 atoms): 165 to 188 s each on 8 vCPUs (AMD EPYC).", "PBEsol relaxation of whole layers from a shifted start, with no symmetry, in the DFT code, 4 runs (9 to 11 atoms): 31 to 83 s each on 8 vCPUs (AMD EPYC).", "rev-vdW-DF2 relaxation of a bulk metal in the DFT code, 2 runs (1 atoms): 7 to 9 s each on 8 vCPUs (AMD EPYC).", "rev-vdW-DF2 relaxation of a clean slab (8 atoms): 10 s on 16 vCPUs (AMD EPYC).", "rev-vdW-DF2 relaxation of whole layers, with the search for lower states, in the DFT code, 4 runs (9 to 11 atoms): 171 to 381 s each on 8 vCPUs (AMD EPYC).", "rev-vdW-DF2 relaxation of whole layers from a shifted start, with no symmetry, in the DFT code, 4 runs (9 to 11 atoms): 100 to 248 s each on 8 vCPUs (AMD EPYC).", "RPBE relaxation of a bulk metal in the DFT code, 2 runs (1 atoms): 9 to 12 s each on 8 vCPUs (AMD EPYC).", "RPBE relaxation of a clean slab (8 atoms): 8 s on 16 vCPUs (AMD EPYC).", "RPBE relaxation of whole layers, with the search for lower states, in the DFT code, 4 runs (9 to 11 atoms): 205 to 261 s each on 8 vCPUs (AMD EPYC).", "RPBE relaxation of whole layers from a shifted start, with no symmetry, in the DFT code, 4 runs (9 to 11 atoms): 75 to 156 s each on 8 vCPUs (AMD EPYC).", "r²SCAN+rVV10 single point of a clean slab, with the search for lower states, in the DFT code (8 atoms): 162 s on 16 vCPUs (AMD EPYC).", "r²SCAN+rVV10 states of a free atom in the DFT code (1 atoms): 242 s on 8 vCPUs (AMD EPYC).", "PBEsol single point of a clean slab, with the search for lower states, in the DFT code (8 atoms): 56 s on 16 vCPUs (AMD EPYC).", "PBEsol states of a free atom in the DFT code (1 atoms): 30 s on 8 vCPUs (AMD EPYC).", "rev-vdW-DF2 single point of a clean slab, with the search for lower states, in the DFT code (8 atoms): 54 s on 16 vCPUs (AMD EPYC).", "rev-vdW-DF2 states of a free atom in the DFT code (1 atoms): 164 s on 8 vCPUs (AMD EPYC).", "RPBE single point of a clean slab, with the search for lower states, in the DFT code (8 atoms): 65 s on 16 vCPUs (AMD EPYC).", "RPBE states of a free atom in the DFT code (1 atoms): 49 s on 8 vCPUs (AMD EPYC)."]}